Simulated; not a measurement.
{"series": "Paramagnetic pairs with N on a site of O in crystalline InGaZnO₄, with Ga and Zn ordered in rows, at the charge +2", "what_changes": "its partner (a small v is a vacancy)", "about": "These values are gathered from the members' own records, and the series may have further members that aren't given here. A pair of members is compared in the methods that have both. The methods disagree on it if two put it in opposite orders, each by more than any stated margin, and it's otherwise too close to tell if one is within that margin. Signs are counted likewise. A percentage is null where the mean size is within the margin. Agreement between methods doesn't show that they're right.", "quantities": [{"quantity": "the principal hyperfine coupling of ⁶⁹Ga, for the shell and along the axis where it's largest in HSE06, in MHz", "methods_and_checks": ["These are calculated by DFT in VASP, in HSE06, a dielectric-dependent PBE0, r²SCAN and PBEsol, all at HSE06's static structure, with no spin–orbit coupling. Even in the hybrids, a small isotropic part can be off by tens of per cent or more for that reason, as each record's tests on radicals show. Each cell has one k-point. For the same spin density a coupling goes as 1/S. Against measured couplings, HSE06's median error in size was 7% for nuclei other than transition-metal guests' own, which passed our check, and 39% for those, which missed it: d³ and d⁵ ions were too small, and the d⁷ and d⁸ ions of Co, Ni and Cu too large."], "members": [{"member": "Al_Ga, S = 1/2", "note": "on site 1 of O's 4 kinds (2 Ga and 2 Zn at a mean 1.99 Å in the crystal)", "HSE06": -2.56, "DD-PBE0": -2.54, "r²SCAN": -3.48, "PBEsol": -3.65}, {"member": "N_O, S = 1", "note": "on site 1 of O's 4 kinds (2 Ga and 2 Zn at a mean 1.99 Å in the crystal) and site 4 of O's 4 kinds (3 In and 1 Zn at a mean 2.12 Å in the crystal); another state is close", "HSE06": 226.0, "DD-PBE0": 226.0, "r²SCAN": 248.0, "PBEsol": 271.0}], "agreement": {"margin": 1.0, "all methods": {"on_each_member's_sign": {"agree": 2, "disagree": 0}, "on_each_pair's_order": {"agree": 1, "disagree": 0}}, "DD-PBE0 against HSE06": {"on_each_member's_sign": {"agree": 2, "disagree": 0}, "on_each_pair's_order": {"agree": 1, "disagree": 0}, "mean_difference": 0.01, "mean_absolute_difference_as_percent_of_the_mean_size": 0.0, "mean_absolute_difference_in_changes_between_members_as_percent_of_their_mean_size": 0.0}, "r²SCAN against HSE06": {"on_each_member's_sign": {"agree": 2, "disagree": 0}, "on_each_pair's_order": {"agree": 1, "disagree": 0}, "mean_difference": 10.5, "mean_absolute_difference_as_percent_of_the_mean_size": 10.0, "mean_absolute_difference_in_changes_between_members_as_percent_of_their_mean_size": 10.0}, "PBEsol against HSE06": {"on_each_member's_sign": {"agree": 2, "disagree": 0}, "on_each_pair's_order": {"agree": 1, "disagree": 0}, "mean_difference": 22.0, "mean_absolute_difference_as_percent_of_the_mean_size": 20.2, "mean_absolute_difference_in_changes_between_members_as_percent_of_their_mean_size": 20.2}}}, {"quantity": "the principal hyperfine coupling of ¹¹⁵In, for the shell and along the axis where it's largest in HSE06, in MHz", "methods_and_checks": ["These are calculated by DFT in VASP, in HSE06, a dielectric-dependent PBE0, r²SCAN and PBEsol, all at HSE06's static structure, with no spin–orbit coupling. Even in the hybrids, a small isotropic part can be off by tens of per cent or more for that reason, as each record's tests on radicals show. Each cell has one k-point. For the same spin density a coupling goes as 1/S. Against measured couplings, HSE06's median error in size was 7% for nuclei other than transition-metal guests' own, which passed our check, and 39% for those, which missed it: d³ and d⁵ ions were too small, and the d⁷ and d⁸ ions of Co, Ni and Cu too large."], "members": [{"member": "Al_Ga, S = 1/2", "note": "on site 1 of O's 4 kinds (2 Ga and 2 Zn at a mean 1.99 Å in the crystal)", "HSE06": -27.3, "DD-PBE0": -26.7, "r²SCAN": -33.6, "PBEsol": -30.2}, {"member": "N_O, S = 1", "note": "on site 1 of O's 4 kinds (2 Ga and 2 Zn at a mean 1.99 Å in the crystal) and site 4 of O's 4 kinds (3 In and 1 Zn at a mean 2.12 Å in the crystal); another state is close", "HSE06": 238.0, "DD-PBE0": 236.0, "r²SCAN": 259.0, "PBEsol": 313.0}], "agreement": {"margin": 1.0, "all methods": {"on_each_member's_sign": {"agree": 2, "disagree": 0}, "on_each_pair's_order": {"agree": 1, "disagree": 0}}, "DD-PBE0 against HSE06": {"on_each_member's_sign": {"agree": 2, "disagree": 0}, "on_each_pair's_order": {"agree": 1, "disagree": 0}, "mean_difference": -0.7, "mean_absolute_difference_as_percent_of_the_mean_size": 1.0, "mean_absolute_difference_in_changes_between_members_as_percent_of_their_mean_size": 1.0}, "r²SCAN against HSE06": {"on_each_member's_sign": {"agree": 2, "disagree": 0}, "on_each_pair's_order": {"agree": 1, "disagree": 0}, "mean_difference": 7.35, "mean_absolute_difference_as_percent_of_the_mean_size": 10.3, "mean_absolute_difference_in_changes_between_members_as_percent_of_their_mean_size": 10.3}, "PBEsol against HSE06": {"on_each_member's_sign": {"agree": 2, "disagree": 0}, "on_each_pair's_order": {"agree": 1, "disagree": 0}, "mean_difference": 36.0, "mean_absolute_difference_as_percent_of_the_mean_size": 29.4, "mean_absolute_difference_in_changes_between_members_as_percent_of_their_mean_size": 29.4}}}, {"quantity": "the principal hyperfine coupling of ¹⁷O, for the shell and along the axis where it's largest in HSE06, in MHz", "methods_and_checks": ["These are calculated by DFT in VASP, in HSE06, a dielectric-dependent PBE0, r²SCAN and PBEsol, all at HSE06's static structure, with no spin–orbit coupling. Even in the hybrids, a small isotropic part can be off by tens of per cent or more for that reason, as each record's tests on radicals show. Each cell has one k-point. For the same spin density a coupling goes as 1/S. Against measured couplings, HSE06's median error in size was 7% for nuclei other than transition-metal guests' own, which passed our check, and 39% for those, which missed it: d³ and d⁵ ions were too small, and the d⁷ and d⁸ ions of Co, Ni and Cu too large."], "members": [{"member": "Al_Ga, S = 1/2", "note": "on site 1 of O's 4 kinds (2 Ga and 2 Zn at a mean 1.99 Å in the crystal)", "HSE06": -155.0, "DD-PBE0": -154.0, "r²SCAN": -160.0, "PBEsol": -122.0}, {"member": "N_O, S = 1", "note": "on site 1 of O's 4 kinds (2 Ga and 2 Zn at a mean 1.99 Å in the crystal) and site 4 of O's 4 kinds (3 In and 1 Zn at a mean 2.12 Å in the crystal); another state is close", "HSE06": -9.19, "DD-PBE0": -9.2, "r²SCAN": -10.5, "PBEsol": -11.4}], "agreement": {"margin": 1.0, "all methods": {"on_each_member's_sign": {"agree": 2, "disagree": 0}, "on_each_pair's_order": {"agree": 1, "disagree": 0}}, "DD-PBE0 against HSE06": {"on_each_member's_sign": {"agree": 2, "disagree": 0}, "on_each_pair's_order": {"agree": 1, "disagree": 0}, "mean_difference": 0.495, "mean_absolute_difference_as_percent_of_the_mean_size": 0.6, "mean_absolute_difference_in_changes_between_members_as_percent_of_their_mean_size": 0.7}, "r²SCAN against HSE06": {"on_each_member's_sign": {"agree": 2, "disagree": 0}, "on_each_pair's_order": {"agree": 1, "disagree": 0}, "mean_difference": -3.16, "mean_absolute_difference_as_percent_of_the_mean_size": 3.8, "mean_absolute_difference_in_changes_between_members_as_percent_of_their_mean_size": 2.5}, "PBEsol against HSE06": {"on_each_member's_sign": {"agree": 2, "disagree": 0}, "on_each_pair's_order": {"agree": 1, "disagree": 0}, "mean_difference": 15.4, "mean_absolute_difference_as_percent_of_the_mean_size": 21.4, "mean_absolute_difference_in_changes_between_members_as_percent_of_their_mean_size": 24.1}}}, {"quantity": "the principal hyperfine coupling of ⁶⁷Zn, for the shell and along the axis where it's largest in HSE06, in MHz", "methods_and_checks": ["These are calculated by DFT in VASP, in HSE06, a dielectric-dependent PBE0, r²SCAN and PBEsol, all at HSE06's static structure, with no spin–orbit coupling. Even in the hybrids, a small isotropic part can be off by tens of per cent or more for that reason, as each record's tests on radicals show. Each cell has one k-point. For the same spin density a coupling goes as 1/S. Against measured couplings, HSE06's median error in size was 7% for nuclei other than transition-metal guests' own, which passed our check, and 39% for those, which missed it: d³ and d⁵ ions were too small, and the d⁷ and d⁸ ions of Co, Ni and Cu too large."], "members": [{"member": "Al_Ga, S = 1/2", "note": "on site 1 of O's 4 kinds (2 Ga and 2 Zn at a mean 1.99 Å in the crystal)", "HSE06": 28.0, "DD-PBE0": 28.2, "r²SCAN": 25.2, "PBEsol": 32.2}, {"member": "N_O, S = 1", "note": "on site 1 of O's 4 kinds (2 Ga and 2 Zn at a mean 1.99 Å in the crystal) and site 4 of O's 4 kinds (3 In and 1 Zn at a mean 2.12 Å in the crystal); another state is close", "HSE06": 33.9, "DD-PBE0": 34.1, "r²SCAN": 37.2, "PBEsol": 42.4}], "agreement": {"margin": 1.0, "all methods": {"on_each_member's_sign": {"agree": 2, "disagree": 0}, "on_each_pair's_order": {"agree": 1, "disagree": 0}}, "DD-PBE0 against HSE06": {"on_each_member's_sign": {"agree": 2, "disagree": 0}, "on_each_pair's_order": {"agree": 1, "disagree": 0}, "mean_difference": 0.2, "mean_absolute_difference_as_percent_of_the_mean_size": 0.6, "mean_absolute_difference_in_changes_between_members_as_percent_of_their_mean_size": 0.0}, "r²SCAN against HSE06": {"on_each_member's_sign": {"agree": 2, "disagree": 0}, "on_each_pair's_order": {"agree": 1, "disagree": 0}, "mean_difference": 0.25, "mean_absolute_difference_as_percent_of_the_mean_size": 9.9, "mean_absolute_difference_in_changes_between_members_as_percent_of_their_mean_size": 103.4}, "PBEsol against HSE06": {"on_each_member's_sign": {"agree": 2, "disagree": 0}, "on_each_pair's_order": {"agree": 1, "disagree": 0}, "mean_difference": 6.35, "mean_absolute_difference_as_percent_of_the_mean_size": 20.5, "mean_absolute_difference_in_changes_between_members_as_percent_of_their_mean_size": 72.9}}}]}